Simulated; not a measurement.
{"series": "Selective deposition: each precursor on a layer of thiophene on bare TiN(100)", "what_changes": "the precursor", "about": "These values are gathered from the members' own records, and the series may have further members that aren't given here. A pair of members is compared in the methods that have both. The methods disagree on it if two put it in opposite orders, each by more than any stated margin, and it's otherwise too close to tell if one is within that margin. Signs are counted likewise. A percentage is null where the mean size is within the margin. Agreement between methods doesn't show that they're right.", "quantities": [{"quantity": "the whole precursor's adsorption energy on the full layer, in eV", "methods_and_checks": ["Plane-wave PAW DFT on slabs in the DFT code. Learned potentials proposed the structures, r²SCAN+rVV10 converged them, and any other method is a single point on those. Energies have no zero-point terms. Each member has the fastest of its searched reactions, by transition-state theory at 250 °C and 10 Pa, so the sort can change along the series. A product can fall back until its by-product leaves, or until a further step uses it up, which is assumed to take a second. An H atom that splits off an arriving molecule on a metal is assumed not to return. The layer is one packing in a small periodic cell, on an ideal slab, and a missing molecule repeats in every cell. A real layer has a range of gaps, and boundaries and dirt, and can spread aside to make room. A co-reactant can also change it, as by hydrolysing a silane's remaining ligands. So these numbers don't say whether a real film grows. No barrier in a layer has been checked against a measurement. Forty cases on layers were searched again, from another seed and with twice the effort. In r²SCAN+rVV10, 76 bound states moved by 0.06 eV on average (5% of the binding), and three were lower by 0.2 to 0.9 eV. 126 reactions' tops moved by 0.15 eV (13% of their mean distance from the gas's level): 12 were lower by 0.2 to 1.3 eV, and 14 higher by 0.2 to 1.0. So the fastest rate at 250 °C moved over a hundredfold on 17 of 75 faces. Both searches share their potentials and their rules for sites, and can miss the same path. These are calculated steps on ideal slabs, and no forecast of whether or where a film grows, even where the methods agree. A rule that we built on such steps called 22 of 50 published cases of selective deposition rightly (44%), where always saying “no selectivity” gets 25."], "members": [{"member": "Mo(CO)₆ [hexacarbonylmolybdenum]", "r²SCAN+rVV10": -0.62, "rev-vdW-DF2": -0.38, "optB88-vdW": -0.67}, {"member": "MoCl₅ [molybdenum pentachloride]", "r²SCAN+rVV10": -2.95, "rev-vdW-DF2": -2.12, "optB88-vdW": -2.46}, {"member": "MoO₂Cl₂ [dichlorodioxomolybdenum]", "r²SCAN+rVV10": -1.89, "rev-vdW-DF2": -1.33, "optB88-vdW": -1.6}, {"member": "Ru(tmm)(CO)₃ [tricarbonyl(trimethylenemethane)ruthenium]", "r²SCAN+rVV10": -0.81, "rev-vdW-DF2": -0.58, "optB88-vdW": -0.86}, {"member": "RuO₄ [ruthenium tetroxide]", "r²SCAN+rVV10": -4.23, "rev-vdW-DF2": -3.28, "optB88-vdW": -3.61}]}, {"quantity": "the energy of the fastest reaction's top on the full layer, from the reactants, in eV", "methods_and_checks": ["Plane-wave PAW DFT on slabs in the DFT code. Learned potentials proposed the structures, r²SCAN+rVV10 converged them, and any other method is a single point on those. Energies have no zero-point terms. Each member has the fastest of its searched reactions, by transition-state theory at 250 °C and 10 Pa, so the sort can change along the series. A product can fall back until its by-product leaves, or until a further step uses it up, which is assumed to take a second. An H atom that splits off an arriving molecule on a metal is assumed not to return. The layer is one packing in a small periodic cell, on an ideal slab, and a missing molecule repeats in every cell. A real layer has a range of gaps, and boundaries and dirt, and can spread aside to make room. A co-reactant can also change it, as by hydrolysing a silane's remaining ligands. So these numbers don't say whether a real film grows. No barrier in a layer has been checked against a measurement. Forty cases on layers were searched again, from another seed and with twice the effort. In r²SCAN+rVV10, 76 bound states moved by 0.06 eV on average (5% of the binding), and three were lower by 0.2 to 0.9 eV. 126 reactions' tops moved by 0.15 eV (13% of their mean distance from the gas's level): 12 were lower by 0.2 to 1.3 eV, and 14 higher by 0.2 to 1.0. So the fastest rate at 250 °C moved over a hundredfold on 17 of 75 faces. Both searches share their potentials and their rules for sites, and can miss the same path. These are calculated steps on ideal slabs, and no forecast of whether or where a film grows, even where the methods agree. A rule that we built on such steps called 22 of 50 published cases of selective deposition rightly (44%), where always saying “no selectivity” gets 25."], "members": [{"member": "Mo(CO)₆ [hexacarbonylmolybdenum]", "note": "[C₄H₃S]* + Mo(CO)₆ → [C₄H₃S]Mo(CO)₅* + CO, where the inhibitor's group is in square brackets. Somewhere on its path other bonds changed too, or an inhibitor was pushed up.", "r²SCAN+rVV10": 0.61, "rev-vdW-DF2": 0.86, "optB88-vdW": 0.52}, {"member": "MoCl₅ [molybdenum pentachloride]", "note": "MoCl₅ → MoCl₄* + Cl*. It rises to its products."}, {"member": "MoO₂Cl₂ [dichlorodioxomolybdenum]", "note": "[C₄H₃S]* + MoO₂Cl₂ → Cl* + [C₄H₃S]MoO₂Cl*, where the inhibitor's group is in square brackets. It's taken to have no barrier, which DFT didn't test. Somewhere on its path other bonds changed too, or an inhibitor was pushed up."}, {"member": "Ru(tmm)(CO)₃ [tricarbonyl(trimethylenemethane)ruthenium]", "note": "[C₄H₃S]* + Ru(tmm)(CO)₃ → [C₄H₃S]Ru(tmm)(CO)₂* + CO, where the inhibitor's group is in square brackets.", "r²SCAN+rVV10": 1.07, "rev-vdW-DF2": 1.22, "optB88-vdW": 0.88}, {"member": "RuO₄ [ruthenium tetroxide]", "note": "No further reaction was searched, since in the learned potential the precursor reacts freely with the face itself. The products of scission of its Ru–O bond didn't keep their bonds as DFT relaxed them."}]}, {"quantity": "the whole precursor's adsorption energy on the layer with one molecule missing, in eV", "methods_and_checks": ["Plane-wave PAW DFT on slabs in the DFT code. Learned potentials proposed the structures, r²SCAN+rVV10 converged them, and any other method is a single point on those. Energies have no zero-point terms. Each member has the fastest of its searched reactions, by transition-state theory at 250 °C and 10 Pa, so the sort can change along the series. A product can fall back until its by-product leaves, or until a further step uses it up, which is assumed to take a second. An H atom that splits off an arriving molecule on a metal is assumed not to return. The layer is one packing in a small periodic cell, on an ideal slab, and a missing molecule repeats in every cell. A real layer has a range of gaps, and boundaries and dirt, and can spread aside to make room. A co-reactant can also change it, as by hydrolysing a silane's remaining ligands. So these numbers don't say whether a real film grows. No barrier in a layer has been checked against a measurement. Forty cases on layers were searched again, from another seed and with twice the effort. In r²SCAN+rVV10, 76 bound states moved by 0.06 eV on average (5% of the binding), and three were lower by 0.2 to 0.9 eV. 126 reactions' tops moved by 0.15 eV (13% of their mean distance from the gas's level): 12 were lower by 0.2 to 1.3 eV, and 14 higher by 0.2 to 1.0. So the fastest rate at 250 °C moved over a hundredfold on 17 of 75 faces. Both searches share their potentials and their rules for sites, and can miss the same path. These are calculated steps on ideal slabs, and no forecast of whether or where a film grows, even where the methods agree. A rule that we built on such steps called 22 of 50 published cases of selective deposition rightly (44%), where always saying “no selectivity” gets 25."], "members": [{"member": "Mo(CO)₆ [hexacarbonylmolybdenum]", "r²SCAN+rVV10": -1.11, "rev-vdW-DF2": -0.77, "optB88-vdW": -1.14}, {"member": "MoCl₅ [molybdenum pentachloride]", "r²SCAN+rVV10": -3.98, "rev-vdW-DF2": -3.25, "optB88-vdW": -3.58}, {"member": "MoO₂Cl₂ [dichlorodioxomolybdenum]", "r²SCAN+rVV10": -4.29, "rev-vdW-DF2": -3.69, "optB88-vdW": -3.93}, {"member": "Ru(tmm)(CO)₃ [tricarbonyl(trimethylenemethane)ruthenium]", "r²SCAN+rVV10": -1.24, "rev-vdW-DF2": -0.95, "optB88-vdW": -1.31}, {"member": "RuO₄ [ruthenium tetroxide]", "r²SCAN+rVV10": -4.86, "rev-vdW-DF2": -3.99, "optB88-vdW": -4.39}]}, {"quantity": "the energy of the fastest reaction's top on the layer with one molecule missing, from the reactants, in eV", "methods_and_checks": ["Plane-wave PAW DFT on slabs in the DFT code. Learned potentials proposed the structures, r²SCAN+rVV10 converged them, and any other method is a single point on those. Energies have no zero-point terms. Each member has the fastest of its searched reactions, by transition-state theory at 250 °C and 10 Pa, so the sort can change along the series. A product can fall back until its by-product leaves, or until a further step uses it up, which is assumed to take a second. An H atom that splits off an arriving molecule on a metal is assumed not to return. The layer is one packing in a small periodic cell, on an ideal slab, and a missing molecule repeats in every cell. A real layer has a range of gaps, and boundaries and dirt, and can spread aside to make room. A co-reactant can also change it, as by hydrolysing a silane's remaining ligands. So these numbers don't say whether a real film grows. No barrier in a layer has been checked against a measurement. Forty cases on layers were searched again, from another seed and with twice the effort. In r²SCAN+rVV10, 76 bound states moved by 0.06 eV on average (5% of the binding), and three were lower by 0.2 to 0.9 eV. 126 reactions' tops moved by 0.15 eV (13% of their mean distance from the gas's level): 12 were lower by 0.2 to 1.3 eV, and 14 higher by 0.2 to 1.0. So the fastest rate at 250 °C moved over a hundredfold on 17 of 75 faces. Both searches share their potentials and their rules for sites, and can miss the same path. These are calculated steps on ideal slabs, and no forecast of whether or where a film grows, even where the methods agree. A rule that we built on such steps called 22 of 50 published cases of selective deposition rightly (44%), where always saying “no selectivity” gets 25."], "members": [{"member": "Mo(CO)₆ [hexacarbonylmolybdenum]", "note": "Mo(CO)₆ → Mo(CO)₅* + CO*. Somewhere on its path inhibitors have moved across the face, with no barrier calculated for that. Somewhere on its path other bonds changed too, or an inhibitor was pushed up.", "r²SCAN+rVV10": -0.11, "rev-vdW-DF2": 0.3, "optB88-vdW": -0.1}, {"member": "MoCl₅ [molybdenum pentachloride]", "note": "MoCl₅ → MoCl₄* + Cl*.", "r²SCAN+rVV10": -3.72, "rev-vdW-DF2": -2.85, "optB88-vdW": -3.2}, {"member": "MoO₂Cl₂ [dichlorodioxomolybdenum]", "note": "MoO₂Cl₂ → MoO₂Cl* + Cl*. Somewhere on its path inhibitors have moved across the face, with no barrier calculated for that.", "r²SCAN+rVV10": -3.48, "rev-vdW-DF2": -2.91, "optB88-vdW": -3.18}, {"member": "Ru(tmm)(CO)₃ [tricarbonyl(trimethylenemethane)ruthenium]", "note": "[C₄H₃S]* + Ru(tmm)(CO)₃ → [C₄H₃S]Ru(tmm)(CO)₂* + CO, where the inhibitor's group is in square brackets. Somewhere on its path other bonds changed too, or an inhibitor was pushed up.", "rev-vdW-DF2": 1.05, "optB88-vdW": 0.7}, {"member": "RuO₄ [ruthenium tetroxide]", "note": "RuO₄ → its products* (Ru–O parted). It's taken to have no barrier, which DFT didn't test. Somewhere on its path other bonds changed too, or an inhibitor was pushed up."}]}]}